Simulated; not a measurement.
{"material": "Fm-3m Fe₃Si(100) on P4/nmm BaZrN₂(001)", "family": "metals on semiconductors and insulators", "design": {"substrate": "BaZrN2", "film": "Fe3Si", "fit": 1}, "method": "One abrupt interface between two stoichiometric slabs in vacuum, at 0 K, with the film strained to the substrate. Indices are on the axes of each space group's standard setting. Each crystal was relaxed beforehand in r²SCAN+rVV10 in VASP. The learned potential PET-MAD ranked its faces and endings, and with D3 chose the arrangement, and but for magnetic metals and some other magnets set the film's thinning and inner displacements and each slab's far face, which DFT holds as they are. r²SCAN+rVV10 in our DFT code (PAW, 480 eV, dipole correction) relaxed up to 6 Å on each side of the interface, and the same atoms of each slab alone, for up to three pairs of endings. The values are those of the pair with the highest work of separation less the cost of its two cuts, which is the potential's less what the bare slabs gain in DFT. Band edges are those of the unstrained bulk crystals in HSE06, plus any spin–orbit shift from r²SCAN in VASP, lined up by the atoms' potentials in each slab's middle, and followed to the interface along any field there.", "check_against_measurements": {"summary": "The barriers were compared with published measurements on 249 pairs, whatever face was measured and with a pair's two barriers related by its measured gap, and were 0.45 eV off for electrons and 0.53 for holes (root mean square), with the largest misses on wide gaps. Their differences between two substrates under one metal beat predicting none, though for electrons only narrowly without the gaps of over 5 eV, but those between two metals on one substrate didn't: they were 0.44 eV off against 0.38, though 70% of those measured at 0.2 eV or more had the right sign. The works were compared with those of 62 pairs, mostly from liquid drops on ceramics or glass and then raised by 28% (the median by which the solid metals' calculated surface energies exceed their liquids' measured surface tensions), and were 0.76 J/m² too high on average, most of all on nitrides, SiC and diamond, and their differences were worse than predicting none (1.04 against 0.54 J/m²). The dipole is unchecked. Where two metals' barriers were calculated to differ by 0.65 eV or more, the measured difference was typically a third of that, so a ranking of metals is the calculation's, and may not hold in real contacts. The 25 electron barriers that were calculated at 0.6 eV or less, with 1.5 eV or more for holes, were 0.5 eV too low on average. About a fifth of the library was added after this comparison: most of its magnets, ordered alloys and semimetals, every crystal of over 24 atoms, and those with Pr, Nd or a noble gas. Eleven electron barriers with those metals, seven of them Cr's, were then 0.77 eV off, or 0.43 without Cr on BN, which was 2.2 eV too low. Three more were stopped unfinished.", "properties": {"electron barrier": {"bar": "missed, with an error in a change of substrate of 0.63 eV, against a bar of 0.40 and 1.31 for predicting no change", "least_change_taken_as_resolved": "0.65 eV"}, "hole barrier": {"bar": "missed, with an error in a change of substrate of 0.80 eV, against a bar of 0.40 and 1.71 for predicting no change", "least_change_taken_as_resolved": "0.8 eV"}}, "failed": {"a barrier's change between two metals on one substrate": "an error of 0.44 eV, against a bar of 0.40 and 0.38 for predicting no change", "work of separation": "an error in a change of 1.04 J/m², against a bar of 0.45 and 0.54 for predicting no change"}}, "known_limit": "Against measurements of liquid metals on crystals with a gap, this method's works of separation did worse than predicting no change. They are those of ideal, clean faces, and can be many times the measured ones, above all on diamond, SiC and nitrides.", "warnings": ["r²SCAN often makes a magnetic metal's moments too large, as it may Fe₃Si's.", "Nothing tests how far the two crystals would react in time, or whether this interface could be grown. Other faces, endings or oxygen contents can give very different values."], "caution": "Some of these results are doubtful; see the notes after them.", "substrate": {"formula": "BaZrN2", "space_group": "P4/nmm", "lattice_lengths_A": [4.163, 4.163, 8.362], "face": "(001)", "cells_in_the_ending": 1, "outer_planes_before_relaxing": "BaN, Zr at 2.2 Å, N₂ at 2.9 Å", "on_the_relaxed_bare_face": "each element's outermost atom lies at a depth of 0.0 Å for Ba, 0.3 Å for N and 2.2 Å for Zr", "hse06_gap_eV": 1.98, "r2scan_rvv10_gap_without_spin_orbit_coupling_eV": 1.43, "spin_orbit_coupling_included": true, "bare_ionisation_energy_eV": 2.71, "bare_electron_affinity_eV": 0.73}, "film": {"formula": "Fe3Si", "space_group": "Fm-3m", "lattice_lengths_A": [5.609, 5.609, 5.609], "face": "(100)", "cells_in_the_ending": 1, "outer_planes_before_relaxing": "Fe₂, FeSi at 1.4 Å, Fe₂ at 2.8 Å", "on_the_relaxed_bare_face": "each element's outermost atom lies at a depth of 0.0 Å for Fe and 1.4 Å for Si", "note": "The lattice lengths are the unstrained crystal's, and the bare levels the strained film's.", "bare_work_function_eV": 4.04}, "fit": "1 cell of Fe₃Si(100) on 1 of BaZrN₂(001), with [01-1] along [100], in 17.3 Å² and 44 atoms; the film is strained by +5.0% and +5.0% in the plane and −5.5% along its normal", "values": {"electron_barrier_eV": 0.07, "hole_barrier_eV": 1.91, "work_of_separation_J_per_m2": 1.88, "shortest_distance_across_A": 1.96, "interface_dipole_eV": 3.23}, "standard_errors": {"electron_barrier_eV": 0.2, "hole_barrier_eV": 0.2, "interface_dipole_eV": 0.2}, "definitions": {"electron_barrier_eV": "The substrate's conduction edge less the Fermi level.", "hole_barrier_eV": "The Fermi level less the substrate's valence edge.", "work_of_separation_J_per_m2": "The energy to part the interface into two relaxed slabs, with the film still strained.", "shortest_distance_across_A": "The shortest distance between an atom of the substrate and one of the film.", "interface_dipole_eV": "How far joining raises the film's levels against the substrate's, from where a common vacuum level puts them.", "standard_errors": "Rough allowances for tied endings, a field in a slab, charge in r²SCAN's bands or a semimetal's gap on the k-mesh. They aren't statistical, and leave out the method's own error."}, "search": ["the learned potential PET-MAD, with D3's dispersion, relaxed 32 placings of 2 pairs of endings, and has a work of separation of 1.54 J/m² for this one", "BaZrN₂ ends, before relaxing and in one cell of its face, in BaN, Zr at 2.2 Å, N₂ at 2.9 Å", "Fe₃Si ends, before relaxing and in one cell of its face, in Fe₂, FeSi at 1.4 Å, Fe₂ at 2.8 Å", "the potential has no spin, and was given Cr in place of Fe", "in the search, magnetic Fe₃Si kept its bulk's structure throughout"], "other_endings": ["in the same DFT with Fe₃Si ending in FeSi, Fe₂ at 1.4 Å, FeSi at 2.8 Å, which ranks 0.56 J/m² behind: electron barrier 0.00 eV, hole barrier 1.98 eV, dipole +3.27 eV and work of separation 1.29 J/m², with a bare work function of 4.00 eV for Fe₃Si and Fe–N nearest across (its joined cell's furthest atom, of Si, moved 0.35 Å; less sure, for charge in r²SCAN's own bands and a negative barrier)"], "bonding": "shortest distance across 1.96 Å (Fe–N, the film's atom first); contacts within 1.17 times their covalent radii and 0.7 Å of both atoms' shortest: Fe–N 5.8 per nm² at 1.96 Å, Fe–Ba 5.8 per nm² at 2.66 Å", "magnetism": ["bulk Fe₃Si is ferromagnetic, with 2.1 to 2.6 µB on Fe and 6.5 µB for each formula unit, which came lowest from 10 collinear starts in VASP's r²SCAN before it was relaxed, by 89 meV for each magnetic atom; longer and non-collinear orders weren't tried, and the real crystal's may differ", "in our DFT code's spheres, which differ from VASP's, its magnetic atoms nearest the interface have 2.4 to 2.9 µB on Fe, against 3.1 µB on Fe at the bare face; inside the slab they have 2.4 to 2.7 µB on Fe", "with spins started as in the bulk, the joined cell has 37.4 µB, and its parts 38.1"], "moments_of_the_structures_atoms_bohr_magnetons": [-0.0, 0.0, -0.0, 0.0, 0.0, -0.0, 0.0, -0.0, 0.0, 0.0, -0.0, 0.0, 0.0, 0.0, 0.0, 0.0, 0.0, 0.0, 0.0, 0.0, 0.01, 0.02, 0.03, 0.0, 3.1, -0.03, 2.42, 2.41, 2.66, -0.08, 2.42, 2.44, 2.72, -0.08, 2.36, 2.37, 2.67, -0.08, 2.46, 2.42, 2.59, -0.07, 2.87, 2.37], "structure": {"cell_A": [[4.163, 0.0, 0.0], [0.0, 4.163, 0.0], [0.0, 0.0, 50.4]], "symbols": "Ba N Zr N N Zr N Ba Ba N Zr N N Zr N Ba Ba N Zr N N Zr N Ba Fe Si Fe Fe Fe Si Fe Fe Fe Si Fe Fe Fe Si Fe Fe Fe Si Fe Fe", "substrate_atoms": 24, "positions_from_the_learned_potential_A": [[0.01, 2.08, 6.93], [2.08, 4.16, 7.28], [2.08, 4.16, 9.25], [0.0, 4.16, 9.99], [2.08, 2.08, 9.99], [4.16, 2.08, 10.71], [0.0, 2.08, 12.7], [2.08, 0.0, 12.88], [0.0, 2.08, 15.43], [2.08, 0.0, 15.61], [2.08, 0.0, 17.6], [0.0, 0.0, 18.34], [2.08, 2.08, 18.34], [0.0, 2.08, 19.07], [0.0, 2.08, 21.06], [2.08, 0.0, 21.25], [0.0, 2.08, 23.79], [2.08, 0.0, 23.97], [2.08, 0.0, 25.96], [0.0, 0.01, 26.75], [2.08, 2.09, 26.75], [0.01, 2.09, 27.49], [0.01, 2.08, 29.54], [2.09, 0.0, 29.27], [0.02, 0.01, 43.47], [2.1, 2.09, 43.47], [0.02, 2.09, 42.14], [2.1, 0.01, 42.14], [2.1, 2.09, 40.82], [0.02, 0.01, 40.82], [2.1, 0.01, 39.49], [0.02, 2.09, 39.49], [0.02, 0.01, 38.17], [2.1, 2.09, 38.17], [0.02, 2.09, 36.84], [2.1, 0.01, 36.84], [2.1, 2.09, 35.52], [0.02, 0.01, 35.52], [2.1, 0.01, 34.19], [0.02, 2.09, 34.19], [0.02, 0.01, 32.87], [2.1, 2.09, 32.87], [0.02, 2.09, 31.54], [2.1, 0.01, 31.54]], "relaxed_positions_A": [[0.01, 2.08, 6.93], [2.08, 4.16, 7.28], [2.08, 4.16, 9.25], [0.0, 4.16, 9.99], [2.08, 2.08, 9.99], [4.16, 2.08, 10.71], [0.0, 2.08, 12.7], [2.08, 0.0, 12.88], [0.0, 2.08, 15.43], [2.08, 0.0, 15.61], [2.08, 0.0, 17.6], [0.0, 0.0, 18.34], [2.08, 2.08, 18.34], [0.0, 2.08, 19.07], [0.0, 2.08, 21.06], [2.08, 0.0, 21.25], [0.0, 2.08, 23.79], [2.08, 0.0, 23.97], [2.05, 0.0, 25.95], [-0.04, 0.0, 26.68], [2.04, 2.08, 26.68], [-0.06, 2.08, 27.42], [-0.06, 2.08, 29.42], [1.92, -0.0, 29.45], [0.12, 0.01, 43.6], [2.21, 2.09, 43.6], [0.12, 2.09, 42.27], [2.21, 0.01, 42.27], [2.21, 2.09, 40.95], [0.12, 0.01, 40.95], [2.21, 0.01, 39.62], [0.12, 2.09, 39.62], [0.12, 0.01, 38.3], [2.21, 2.09, 38.3], [0.12, 2.09, 36.97], [2.21, 0.01, 36.97], [2.16, 2.09, 35.65], [0.18, 0.01, 35.66], [2.34, 0.01, 34.37], [0.04, 2.09, 34.27], [0.42, 0.0, 33.04], [2.02, 2.09, 32.96], [-0.15, 2.08, 31.37], [2.63, 0.01, 32.01]], "largest_force_eV_per_A": 0.323}, "notes_on_the_results": {"warnings": ["The Fermi level has reached r²SCAN's own conduction band, whose carriers hold it back, so the barriers are less sure. The edges are read just behind the relaxed atoms.", "Relaxation hadn't settled in the joined cell (0.32 eV/Å)."]}, "run_times": ["structure search with the learned potential PET-MAD and D3 (44 atoms): 139 s on 16 vCPUs (AMD EPYC).", "r²SCAN+rVV10 potentials and edges of a bulk crystal in our DFT code (8 atoms): 4 s on 16 vCPUs (AMD EPYC).", "HSE06 band edges of a bulk crystal in our DFT code (8 atoms): 23 s on 16 vCPUs (AMD EPYC).", "r²SCAN+rVV10 relaxation of a slab in our DFT code, 4 runs (44 atoms): 2,968 to 4,690 s each on 16 vCPUs (AMD EPYC, Intel Xeon).", "r²SCAN+rVV10 single point of a slab in our DFT code, 2 runs (44 atoms): 1,117 to 2,658 s each on 16 vCPUs (AMD EPYC).", "r²SCAN+rVV10 relaxation of a slab in our DFT code, 3 runs (20 to 24 atoms): 47 to 96 s each on 16 vCPUs (AMD EPYC, Intel Xeon).", "r²SCAN+rVV10 single point of a slab in our DFT code, 3 runs (20 to 24 atoms): 25 to 135 s each on 16 vCPUs (AMD EPYC).", "r²SCAN+rVV10 relaxation of a slab in our DFT code (44 atoms): 3,786 s on 16 vCPUs (AMD EPYC)."]}